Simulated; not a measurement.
{"series": "Adsorption of chlorinating gases on 4H-SiC(0001), with one H on each top Si atom", "what_changes": "the gas", "about": "These values are gathered from the members' own records, and the series may have further members that aren't given here. A pair of members is compared in the methods that have both. The methods disagree on it if two put it in opposite orders, each by more than any stated margin, and it's otherwise too close to tell if one is within that margin. Signs are counted likewise. A percentage is null where the mean size is within the margin. Agreement between methods doesn't show that they're right.", "quantities": [{"quantity": "adsorption energy, in eV", "methods_and_checks": ["Plane-wave PAW DFT, with one adsorbate in a periodic slab's cell. A learned potential proposed the poses, r²SCAN+rVV10 relaxed the best, and the other functionals took its lowest structure, which they relaxed again on metals and left as it was elsewhere, so another form may be lower in them. Each value is for the lowest structure found in which the adsorbate stays whole, counted from the clean slab and the free adsorbate, and is negative for binding. A member that reacted in every start, or in effect in its lowest structure, is missing. Reactions weren't searched for and no barrier was calculated, so a member with no remark on a lower product may be only metastable too. Members can also differ in their cell, as each one's coverage shows, and unlike surfaces in their slab's thickness and in how fully they're ended."], "members": [{"member": "HCl", "note": "1.0 per nm²; no bond to the surface; its class is unchecked against measurements", "r²SCAN+rVV10": -0.11, "rev-vdW-DF2": -0.12, "RPBE-D3": -0.14, "HSE06-D3": -0.17, "ωB97M-V": -0.12}, {"member": "Cl2", "note": "1.0 per nm²; no bond to the surface; its class is unchecked against measurements", "r²SCAN+rVV10": -0.17, "rev-vdW-DF2": -0.18, "RPBE-D3": -0.18, "HSE06-D3": -0.21, "ωB97M-V": -0.13}, {"member": "BCl3", "note": "1.0 per nm²; no bond to the surface; its class is unchecked against measurements", "r²SCAN+rVV10": -0.27, "rev-vdW-DF2": -0.26, "RPBE-D3": -0.27, "HSE06-D3": -0.38, "ωB97M-V": -0.34}], "agreement": {"margin": 0.05, "all methods": {"on_each_member's_sign": {"agree": 3, "disagree": 0}, "on_each_pair's_order": {"agree": 2, "disagree": 0, "too_close_to_tell": 1}}, "rev-vdW-DF2 against r²SCAN+rVV10": {"on_each_member's_sign": {"agree": 3, "disagree": 0}, "on_each_pair's_order": {"agree": 3, "disagree": 0}, "mean_difference": -0.00333, "mean_absolute_difference_as_percent_of_the_mean_size": 5.5, "mean_absolute_difference_in_changes_between_members_as_percent_of_their_mean_size": 12.5}, "RPBE-D3 against r²SCAN+rVV10": {"on_each_member's_sign": {"agree": 3, "disagree": 0}, "on_each_pair's_order": {"agree": 2, "disagree": 0, "too_close_to_tell": 1}, "mean_difference": -0.0133, "mean_absolute_difference_as_percent_of_the_mean_size": 7.3, "mean_absolute_difference_in_changes_between_members_as_percent_of_their_mean_size": 18.8}, "HSE06-D3 against r²SCAN+rVV10": {"on_each_member's_sign": {"agree": 3, "disagree": 0}, "on_each_pair's_order": {"agree": 2, "disagree": 0, "too_close_to_tell": 1}, "mean_difference": -0.07, "mean_absolute_difference_as_percent_of_the_mean_size": 38.2, "mean_absolute_difference_in_changes_between_members_as_percent_of_their_mean_size": 43.7}, "ωB97M-V against r²SCAN+rVV10": {"on_each_member's_sign": {"agree": 3, "disagree": 0}, "on_each_pair's_order": {"agree": 2, "disagree": 0, "too_close_to_tell": 1}, "mean_difference": -0.0133, "mean_absolute_difference_as_percent_of_the_mean_size": 21.8, "mean_absolute_difference_in_changes_between_members_as_percent_of_their_mean_size": 68.8}}}]}